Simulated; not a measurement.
{"series": "Na at the grain boundaries of Mo (bcc)", "what_changes": "the boundary", "about": "These values are gathered from the members' own records, and the series may have further members that aren't given here. A pair of members is compared in the methods that have both. The methods disagree on it if two put it in opposite orders, each by more than any stated margin, and it's otherwise too close to tell if one is within that margin. Signs are counted likewise. A percentage is null where the mean size is within the margin. Agreement between methods doesn't show that they're right.", "quantities": [{"quantity": "segregation energy, in eV: the guest's lowest form at the boundary less its lowest in the bulk, so negative where it's bound", "methods_and_checks": ["r²SCAN relaxations, from a learned potential's search, with the other methods as single points on those structures, scaled to their own lattices. They're at 0 K, with one guest in a small periodic cell. In our tests on 14 cases in metals, twice the area moved the lowest segregation energy by 0.04 eV on average (6% of the mean size, and at most 0.20 eV), and the change in the work of separation by 0.05 eV on average (5% of the mean size, and at most 0.39 eV). Harder searches on other potentials found a form over 0.05 eV lower, in the bulk or at the boundary, in none of 40 random cases, and on the faces in 1 of 40. This sort missed its lab check, of segregation energies in metals. Differences between guests' enthalpies in one metal were off by 0.43 eV, or 139% of their measured size. The median of three of our higher-energy boundaries stood for a polycrystal. Ours is the lowest site's energy at 0 K, while a measurement is made hot, and averages over many sites."], "members": [{"member": "Σ5 (310)[001] symmetric tilt boundary", "r²SCAN": -0.68, "PBEsol": -0.58, "RPBE": -0.62}, {"member": "Σ9 (114)[1-10] symmetric tilt boundary", "r²SCAN": -1.75, "PBEsol": -1.59, "RPBE": -1.66}, {"member": "Σ5 (210)[001] symmetric tilt boundary", "r²SCAN": -1.09, "PBEsol": -0.89, "RPBE": -1.01}], "agreement": {"margin": 0.05, "all methods": {"on_each_member's_sign": {"agree": 3, "disagree": 0}, "on_each_pair's_order": {"agree": 3, "disagree": 0}}, "PBEsol against r²SCAN": {"on_each_member's_sign": {"agree": 3, "disagree": 0}, "on_each_pair's_order": {"agree": 3, "disagree": 0}, "mean_difference": 0.153, "mean_absolute_difference_as_percent_of_the_mean_size": 13.1, "mean_absolute_difference_in_changes_between_members_as_percent_of_their_mean_size": 9.3}, "RPBE against r²SCAN": {"on_each_member's_sign": {"agree": 3, "disagree": 0}, "on_each_pair's_order": {"agree": 3, "disagree": 0}, "mean_difference": 0.0767, "mean_absolute_difference_as_percent_of_the_mean_size": 6.5, "mean_absolute_difference_in_changes_between_members_as_percent_of_their_mean_size": 2.8}}}, {"quantity": "change in the ideal work of separation, in eV for each guest, when the boundary is parted into two free faces, with the guest in its lowest form on or just under either face", "methods_and_checks": ["r²SCAN relaxations, from a learned potential's search, with the other methods as single points on those structures, scaled to their own lattices. They're at 0 K, with one guest in a small periodic cell. In our tests on 14 cases in metals, twice the area moved the lowest segregation energy by 0.04 eV on average (6% of the mean size, and at most 0.20 eV), and the change in the work of separation by 0.05 eV on average (5% of the mean size, and at most 0.39 eV). Harder searches on other potentials found a form over 0.05 eV lower, in the bulk or at the boundary, in none of 40 random cases, and on the faces in 1 of 40. This sort passed its lab check, of the sign of a guest's effect on cohesion in metals. Most of those measurements are loose, and the size of the change is unchecked."], "members": [{"member": "Σ5 (310)[001] symmetric tilt boundary", "r²SCAN": -3.51, "PBEsol": -3.61, "RPBE": -3.38}, {"member": "Σ9 (114)[1-10] symmetric tilt boundary", "r²SCAN": -2.48, "PBEsol": -2.67, "RPBE": -2.38}, {"member": "Σ5 (210)[001] symmetric tilt boundary", "r²SCAN": -3.39, "PBEsol": -3.61, "RPBE": -3.27}], "agreement": {"margin": 0.05, "all methods": {"on_each_member's_sign": {"agree": 3, "disagree": 0}, "on_each_pair's_order": {"agree": 2, "disagree": 0, "too_close_to_tell": 1}}, "PBEsol against r²SCAN": {"on_each_member's_sign": {"agree": 3, "disagree": 0}, "on_each_pair's_order": {"agree": 2, "disagree": 0, "too_close_to_tell": 1}, "mean_difference": -0.17, "mean_absolute_difference_as_percent_of_the_mean_size": 5.4, "mean_absolute_difference_in_changes_between_members_as_percent_of_their_mean_size": 11.7}, "RPBE against r²SCAN": {"on_each_member's_sign": {"agree": 3, "disagree": 0}, "on_each_pair's_order": {"agree": 3, "disagree": 0}, "mean_difference": 0.117, "mean_absolute_difference_as_percent_of_the_mean_size": 3.7, "mean_absolute_difference_in_changes_between_members_as_percent_of_their_mean_size": 2.9}}}]}